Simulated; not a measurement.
{"material": "I4₁/amd SrCu₂O₂(100) on R-3m GeSb₂Te₄(0001)", "family": "junctions of semiconductors and insulators", "design": {"substrate": "GeSb2Te4", "film": "SrCu2O2", "fit": 1}, "method": "One abrupt interface between two stoichiometric slabs in vacuum, at 0 K, with the film strained to the substrate. Indices are on the axes of each space group's standard setting. Each crystal was relaxed beforehand in r²SCAN+rVV10 in VASP. The learned potential PET-MAD ranked its faces and endings, and with D3 chose the arrangement, and but for magnetic metals and some other magnets set the film's thinning and inner displacements and each slab's far face, which DFT holds as they are. r²SCAN+rVV10 in our DFT code (PAW, 480 eV, dipole correction) relaxed up to 6 Å on each side of the interface, and the same atoms of each slab alone, for up to three pairs of endings. The values are those of the pair with the highest work of separation less the cost of its two cuts, which is the potential's less what the bare slabs gain in DFT. Band edges are those of the unstrained bulk crystals in HSE06, plus any spin–orbit shift, lined up by the atoms' potentials in each slab's middle, and followed to the interface along any field there. The spin–orbit shifts of GeSb₂Te₄ are HSE06's own, on that build. They're how far the whole zone's edges move, against the mean potential, when the coupling is turned on. The spin–orbit shifts of SrCu₂O₂ are from r²SCAN in VASP.", "check_against_measurements": {"summary": "The valence offsets were compared with published measurements on 103 pairs, whatever face was measured, and the conduction offsets on 40, many of them derived from measured gaps. They were 0.91 and 0.93 eV off (root mean square). Half of the valence offsets were within 0.38 eV, but 19 missed by over 1 eV, and the worst by 3.9 eV. Sorted afterwards, those with a face that is said to be made neutral by a partly filled plane, or with a warning of a field, did no better than predicting no change, and those with a gap of over 6 eV were about 1.2 eV off. The work and the dipole are unchecked. About a fifth of the library was added after this comparison: most of its magnets, ordered alloys and semimetals, every crystal of over 24 atoms, and those with Pr, Nd or a noble gas.", "properties": {"valence offset": {"bar": "missed, with a mean error in a change of 0.92 eV, against a bar of 0.35 and 1.76 for predicting no change", "least_change_taken_as_resolved": "0.95 eV"}, "conduction offset": {"bar": "missed, with a mean error in a change of 0.70 eV, against a bar of 0.35 and 1.42 for predicting no change", "least_change_taken_as_resolved": "0.95 eV"}}}, "known_limit": "Our DFT code often warns that a k-mesh, which is shifted off Γ, lacks the crystal's symmetry. For 107 bulk crystals with that warning, the HSE06 gaps were within 0.1 eV of VASP's. Its effect on the slabs is untested.", "warnings": ["GeSb₂Te₄ is a small ordered cell, which stands for a crystal whose mixed atoms are usually disordered. Its gap and band edges may differ from a random one's by a few tenths of an eV.", "Nothing tests how far the two crystals would react in time, or whether this interface could be grown. Other faces, endings or oxygen contents can give very different values."], "caution": "Some of these results are doubtful; see the notes after them.", "substrate": {"formula": "GeSb2Te4", "space_group": "R-3m", "lattice_lengths_A": [4.26, 4.26, 41.25], "face": "(0001)", "cells_in_the_ending": 1, "outer_planes_before_relaxing": "Te, Sb at 1.7 Å", "on_the_relaxed_bare_face": "each element's outermost atom lies at a depth of 0.0 Å for Te, 1.7 Å for Sb and 5.4 Å for Ge", "hse06_gap_eV": 0.12, "r2scan_rvv10_gap_without_spin_orbit_coupling_eV": 0.31, "spin_orbit_coupling_included": true, "bare_ionisation_energy_eV": 4.57, "bare_electron_affinity_eV": 4.44}, "film": {"formula": "SrCu2O2", "space_group": "I4_1/amd", "lattice_lengths_A": [5.418, 5.418, 9.833], "face": "(100)", "cells_in_the_ending": 1, "outer_planes_before_relaxing": "Cu, Sr₂Cu₂O₄ at 1.4 Å, Cu₂ at 2.7 Å (the cut goes through a plane of Cu₂, and leaves it partly filled, with Cu)", "on_the_relaxed_bare_face": "each element's outermost atom lies at a depth of 0.0 Å for Cu, 0.4 Å for O and 0.6 Å for Sr", "note": "The lattice lengths are the unstrained crystal's, and the bare levels the strained film's.", "hse06_gap_eV": 3.09, "r2scan_rvv10_gap_without_spin_orbit_coupling_eV": 2.03, "spin_orbit_coupling_included": true, "bare_ionisation_energy_eV": 4.78, "bare_electron_affinity_eV": 1.69}, "fit": "2 cells of SrCu₂O₂(100) on 7 of GeSb₂Te₄(0001), with [011] along [41-50], in 110.0 Å² and 238 atoms; the film is strained by +4.0% and −0.7% in the plane and −0.3% along its normal", "values": {"valence_offset_eV": -0.65, "conduction_offset_eV": 2.31, "work_of_separation_J_per_m2": 0.59, "shortest_distance_across_A": 2.49, "interface_dipole_eV": -0.44, "alignment": "straddling (type I), with the lower conduction edge in GeSb₂Te₄ and the higher valence edge in GeSb₂Te₄"}, "standard_errors": {}, "definitions": {"valence_offset_eV": "The film's valence edge less the substrate's.", "conduction_offset_eV": "The film's conduction edge less the substrate's.", "work_of_separation_J_per_m2": "The energy to part the interface into two relaxed slabs, with the film still strained.", "shortest_distance_across_A": "The shortest distance between an atom of the substrate and one of the film.", "interface_dipole_eV": "How far joining raises the film's levels against the substrate's, from where a common vacuum level puts them."}, "search": ["the learned potential PET-MAD, with D3's dispersion, relaxed 32 placings, and has a work of separation of 0.72 J/m² for this one", "GeSb₂Te₄ ends, before relaxing and in one cell of its face, in Te, Sb at 1.7 Å", "SrCu₂O₂ ends, before relaxing and in one cell of its face, in Cu, Sr₂Cu₂O₄ at 1.4 Å, Cu₂ at 2.7 Å (the cut goes through a plane of Cu₂, and leaves it partly filled, with Cu)"], "other_endings": [], "bonding": "shortest distance across 2.49 Å (Cu–Te, the film's atom first); contacts within 1.17 times their covalent radii and 0.7 Å of both atoms' shortest: Cu–Te 2.7 per nm² at 2.49–3.03 Å, Sr–Te 4.5 per nm² at 3.35–3.76 Å", "structure": {"cell_A": [[-2.13, 11.067, 0.0], [-8.52, -7.378, 0.0], [0.0, 0.0, 57.6]], "symbols": "Te Sb Te Ge Te Sb Te Te Sb Te Ge Te Sb Te Te Sb Te Ge Te Sb Te Te Sb Te Ge Te Sb Te Te Sb Te Ge Te Sb Te Te Sb Te Ge Te Sb Te Te Sb Te Ge Te Sb Te Te Sb Te Ge Te Sb Te Te Sb Te Ge Te Sb Te Te Sb Te Ge Te Sb Te Te Sb Te Ge Te Sb Te Te Sb Te Ge Te Sb Te Te Sb Te Ge Te Sb Te Te Sb Te Ge Te Sb Te Cu Sr Sr Cu Cu O O O O Cu Cu Sr Sr Cu Cu O O O O Cu Cu Sr Sr Cu Cu O O O O Cu Cu Sr Sr Cu Cu O O O O Cu Cu Sr Sr Cu Cu O O O O Cu Cu Sr Sr Cu Cu O O O O Cu Cu Sr Sr Cu Cu O O O O Cu Cu Sr Sr Cu Cu O O O O Cu Cu Sr Sr Cu Cu O O O O Cu Cu Sr Sr Cu Cu O O O O Cu Cu Sr Sr Cu Cu O O O O Cu Cu Sr Sr Cu Cu O O O O Cu Cu Sr Sr Cu Cu O O O O Cu Cu Sr Sr Cu Cu O O O O Cu", "substrate_atoms": 98, "positions_from_the_learned_potential_A": [[-6.39, -1.23, 6.61], [-4.25, -2.46, 8.31], [-6.39, -3.69, 10.32], [-6.39, -1.23, 11.98], [-4.26, -2.46, 13.67], [-4.26, -0.0, 15.68], [-6.39, -1.23, 17.38], [-4.26, -2.46, 20.33], [-6.39, -3.69, 22.03], [-6.39, -1.23, 24.04], [-4.26, -2.46, 25.73], [-4.24, 0.0, 27.4], [-6.41, -1.11, 29.34], [-4.27, -2.41, 30.99], [-8.52, 2.46, 6.61], [-6.38, 1.23, 8.31], [-8.52, 0.0, 10.32], [-8.52, 2.46, 11.98], [-6.39, 1.23, 13.67], [-6.39, 3.69, 15.68], [-8.52, 2.46, 17.38], [-6.39, 1.23, 20.33], [-8.52, 0.0, 22.03], [-8.52, 2.46, 24.04], [-6.39, 1.23, 25.73], [-6.4, 3.68, 27.42], [-8.65, 2.49, 29.45], [-6.48, 1.25, 31.1], [-4.26, 2.46, 6.61], [-2.12, 1.23, 8.31], [-4.26, 0.0, 10.32], [-4.26, 2.46, 11.98], [-2.13, 1.23, 13.67], [-2.13, 3.69, 15.68], [-4.26, 2.46, 17.38], [-2.13, 1.23, 20.33], [-4.26, 0.0, 22.03], [-4.26, 2.46, 24.04], [-2.13, 1.23, 25.73], [-2.16, 3.68, 27.44], [-4.19, 2.56, 29.35], [-2.15, 1.2, 31.09], [-6.39, 6.15, 6.61], [-4.25, 4.92, 8.31], [-6.39, 3.69, 10.32], [-6.39, 6.15, 11.98], [-4.26, 4.92, 13.67], [-4.26, 7.38, 15.68], [-6.39, 6.15, 17.38], [-4.26, 4.92, 20.33], [-6.39, 3.69, 22.03], [-6.39, 6.15, 24.04], [-4.26, 4.92, 25.73], [-4.29, 7.35, 27.41], [-6.45, 6.19, 29.32], [-4.13, 4.82, 31.29], [-8.52, -4.92, 6.61], [-8.51, 4.92, 8.31], [-8.52, -7.38, 10.32], [-8.52, -4.92, 11.98], [-8.52, 4.92, 13.67], [-6.39, -3.69, 15.68], [-8.52, -4.92, 17.38], [-8.52, 4.92, 20.33], [-10.65, 3.69, 22.03], [-8.52, -4.92, 24.04], [-8.52, 4.92, 25.73], [-6.34, -3.74, 27.48], [-8.48, -4.92, 29.4], [-8.55, 4.9, 31.13], [-2.13, 6.15, 6.61], [-8.51, -2.46, 8.31], [-2.13, 3.69, 10.32], [-2.13, 6.15, 11.98], [-8.52, -2.46, 13.67], [-8.52, -0.0, 15.68], [-2.13, 6.15, 17.38], [-8.52, -2.46, 20.33], [-2.13, 3.69, 22.03], [-2.13, 6.15, 24.04], [-8.52, -2.46, 25.73], [-8.55, -0.01, 27.4], [-2.17, 6.19, 29.46], [-8.48, -2.44, 31.01], [-2.13, -1.23, 6.61], [-2.12, 8.61, 8.31], [-4.26, 7.38, 10.32], [-2.13, -1.23, 11.98], [-2.13, 8.61, 13.67], [-0.0, -0.0, 15.68], [-2.13, -1.23, 17.38], [-2.13, 8.61, 20.33], [-4.26, 7.38, 22.03], [-2.13, -1.23, 24.04], [-2.13, 8.61, 25.73], [-8.52, -7.38, 27.39], [-2.08, -1.23, 29.4], [-2.17, 8.6, 31.22], [-2.92, 3.91, 50.99], [-3.86, 0.77, 50.36], [-8.53, -6.64, 50.36], [-9.48, 0.72, 50.41], [-3.09, 6.25, 50.41], [-1.8, 2.47, 50.49], [-2.53, -1.17, 50.35], [-5.53, 2.61, 50.23], [-4.91, 6.2, 50.23], [-3.66, 9.09, 49.09], [-6.56, -0.5, 48.81], [-9.17, 2.49, 47.7], [-5.45, 2.57, 47.68], [-4.12, -1.13, 47.71], [-1.96, 0.7, 47.7], [-2.69, 8.21, 47.77], [-3.28, 4.32, 47.67], [-8.64, -6.66, 47.67], [-3.82, 0.69, 47.7], [-6.74, -0.21, 46.29], [-3.55, 9.0, 46.37], [-3.81, 0.65, 44.99], [-4.32, -3.01, 44.99], [-9.4, 0.67, 44.99], [-3.0, 6.19, 44.99], [-1.59, 2.58, 44.99], [-2.28, -1.24, 44.99], [-5.42, 2.54, 44.99], [-4.85, 6.17, 44.99], [-3.53, 8.97, 43.64], [-2.46, 3.44, 43.64], [-9.13, 2.5, 42.29], [-5.39, 2.53, 42.29], [-4.08, -1.18, 42.29], [-1.94, 0.65, 42.29], [-2.65, 8.11, 42.29], [-3.35, 4.3, 42.29], [-8.61, -6.69, 42.29], [-3.78, 0.64, 42.29], [-2.46, 3.43, 40.94], [-3.53, 8.97, 40.93], [-3.81, 0.65, 39.59], [-8.58, -6.7, 39.58], [-9.4, 0.67, 39.59], [-3.0, 6.19, 39.58], [-1.59, 2.58, 39.58], [-2.28, -1.24, 39.59], [-5.42, 2.54, 39.59], [-4.85, 6.17, 39.59], [-3.59, 8.96, 38.2], [-2.46, 3.42, 38.22], [-9.13, 2.56, 36.82], [-5.37, 2.54, 36.87], [-4.08, -1.21, 36.87], [-1.95, 0.62, 36.84], [-2.86, 8.03, 36.82], [-3.36, 4.26, 36.9], [-8.62, -6.66, 36.95], [-3.8, 0.61, 36.9], [-2.43, 3.47, 35.52], [-3.56, 9.16, 35.54], [-3.9, 0.58, 34.12], [-8.52, -6.68, 34.04], [-9.3, 0.72, 34.12], [-2.97, 6.2, 34.18], [-1.5, 2.78, 34.11], [-1.97, -0.73, 34.32], [-5.36, 2.54, 34.4], [-4.8, 6.16, 34.4], [-2.62, 3.73, 32.94], [-7.18, 0.22, 50.99], [-8.12, -2.92, 50.36], [-4.27, -2.95, 50.36], [-5.22, 4.41, 50.41], [-7.35, 2.56, 50.41], [-6.06, -1.22, 50.49], [-6.79, -4.86, 50.35], [-1.27, 6.3, 50.23], [-9.17, 2.51, 50.23], [-7.92, 5.4, 49.09], [-2.3, 3.19, 48.81], [-4.91, 6.18, 47.7], [-9.71, -1.12, 47.68], [-8.38, -4.82, 47.71], [-6.22, -2.99, 47.7], [-6.95, 4.52, 47.77], [-7.54, 0.63, 47.67], [-4.38, -2.97, 47.67], [-8.08, -2.99, 47.7], [-2.48, 3.48, 46.29], [-7.81, 5.31, 46.37], [-8.07, -3.04, 44.99], [-8.58, -6.7, 44.99], [-5.14, 4.36, 44.99], [-7.26, 2.5, 44.99], [-5.85, -1.11, 44.99], [-6.54, -4.93, 44.99], [-9.68, -1.15, 44.99], [-9.11, 2.48, 44.99], [-7.79, 5.28, 43.64], [-6.72, -0.25, 43.64], [-4.88, 6.19, 42.29], [-9.64, -1.16, 42.29], [-8.34, -4.87, 42.29], [-6.2, -3.04, 42.29], [-6.91, 4.42, 42.29], [-7.61, 0.61, 42.29], [-4.35, -3.0, 42.29], [-8.04, -3.05, 42.29], [-6.72, -0.26, 40.94], [-7.79, 5.28, 40.93], [-8.07, -3.04, 39.59], [-4.32, -3.01, 39.58], [-5.14, 4.36, 39.59], [-7.26, 2.5, 39.58], [-5.85, -1.11, 39.58], [-6.54, -4.93, 39.59], [-9.68, -1.15, 39.59], [-9.11, 2.48, 39.59], [-7.81, 5.24, 38.25], [-6.74, -0.24, 38.26], [-4.84, 6.21, 36.87], [-9.67, -1.1, 36.89], [-8.38, -4.84, 36.9], [-6.24, -3.02, 36.92], [-7.06, 4.31, 36.88], [-7.63, 0.6, 36.93], [-4.39, -3.02, 36.93], [-8.08, -3.01, 36.96], [-6.69, -0.33, 35.65], [-7.87, 5.33, 35.59], [-8.1, -2.95, 34.27], [-4.47, -3.28, 34.21], [-5.01, 4.33, 34.16], [-7.18, 2.48, 34.17], [-5.92, -1.19, 34.23], [-6.49, -4.7, 34.33], [-9.67, -1.05, 34.39], [-9.01, 2.53, 34.34], [-6.95, 0.07, 33.21]], "relaxed_positions_A": [[-6.39, -1.23, 6.61], [-4.25, -2.46, 8.31], [-6.39, -3.69, 10.32], [-6.39, -1.23, 11.98], [-4.26, -2.46, 13.67], [-4.26, 0.0, 15.68], [-6.39, -1.23, 17.38], [-4.26, -2.46, 20.33], [-6.39, -3.69, 22.03], [-6.39, -1.23, 24.04], [-4.26, -2.46, 25.73], [-4.24, -0.01, 27.38], [-6.41, -1.09, 29.34], [-4.28, -2.4, 30.99], [-8.52, 2.46, 6.61], [-6.38, 1.23, 8.31], [-8.52, 0.0, 10.32], [-8.52, 2.46, 11.98], [-6.39, 1.23, 13.67], [-6.39, 3.69, 15.68], [-8.52, 2.46, 17.38], [-6.39, 1.23, 20.33], [-8.52, 0.0, 22.03], [-8.52, 2.46, 24.04], [-6.39, 1.23, 25.73], [-6.41, 3.68, 27.42], [-8.61, 2.5, 29.52], [-6.45, 1.24, 31.17], [-4.26, 2.46, 6.61], [-2.12, 1.23, 8.31], [-4.26, 0.0, 10.32], [-4.26, 2.46, 11.98], [-2.13, 1.23, 13.67], [-2.13, 3.69, 15.68], [-4.26, 2.46, 17.38], [-2.13, 1.23, 20.33], [-4.26, 0.0, 22.03], [-4.26, 2.46, 24.04], [-2.13, 1.23, 25.73], [-2.13, 3.69, 27.44], [-4.22, 2.57, 29.38], [-2.15, 1.24, 31.1], [-6.39, 6.15, 6.61], [-4.25, 4.92, 8.31], [-6.39, 3.69, 10.32], [-6.39, 6.15, 11.98], [-4.26, 4.92, 13.67], [-4.26, 7.38, 15.68], [-6.39, 6.15, 17.38], [-4.26, 4.92, 20.33], [-6.39, 3.69, 22.03], [-6.39, 6.15, 24.04], [-4.26, 4.92, 25.73], [-4.28, 7.35, 27.41], [-6.46, 6.21, 29.31], [-4.14, 4.84, 31.31], [-8.52, -4.92, 6.61], [-8.51, 4.92, 8.31], [-8.52, -7.38, 10.32], [-8.52, -4.92, 11.98], [-8.52, 4.92, 13.67], [-6.39, -3.69, 15.68], [-8.52, -4.92, 17.38], [-8.52, 4.92, 20.33], [-10.65, 3.69, 22.03], [-8.52, -4.92, 24.04], [-8.52, 4.92, 25.73], [-6.37, -3.72, 27.45], [-8.48, -4.9, 29.41], [-8.53, 4.93, 31.18], [-2.13, 6.15, 6.61], [-8.51, -2.46, 8.31], [-2.13, 3.69, 10.32], [-2.13, 6.15, 11.98], [-8.52, -2.46, 13.67], [-8.52, 0.0, 15.68], [-2.13, 6.15, 17.38], [-8.52, -2.46, 20.33], [-2.13, 3.69, 22.03], [-2.13, 6.15, 24.04], [-8.52, -2.46, 25.73], [-8.54, -0.01, 27.38], [-2.19, 6.21, 29.48], [-8.5, -2.41, 31.03], [-2.13, -1.23, 6.61], [-2.12, 8.61, 8.31], [-4.26, 7.38, 10.32], [-2.13, -1.23, 11.98], [-2.13, 8.61, 13.67], [0.0, 0.0, 15.68], [-2.13, -1.23, 17.38], [-2.13, 8.61, 20.33], [-4.26, 7.38, 22.03], [-2.13, -1.23, 24.04], [-2.13, 8.61, 25.73], [-8.52, -7.38, 27.39], [-2.07, -1.2, 29.43], [-2.17, 8.62, 31.27], [-2.9, 3.9, 50.97], [-3.84, 0.75, 50.34], [-8.52, -6.66, 50.34], [-9.47, 0.7, 50.39], [-3.08, 6.24, 50.38], [-1.79, 2.46, 50.47], [-2.51, -1.19, 50.33], [-5.52, 2.59, 50.21], [-4.9, 6.18, 50.21], [-3.65, 9.07, 49.06], [-6.55, -0.51, 48.79], [-9.15, 2.48, 47.67], [-5.44, 2.55, 47.66], [-4.1, -1.15, 47.69], [-1.95, 0.68, 47.68], [-2.68, 8.19, 47.75], [-3.27, 4.31, 47.65], [-8.62, -6.67, 47.65], [-3.8, 0.68, 47.67], [-6.73, -0.22, 46.27], [-3.53, 8.99, 46.35], [-3.8, 0.64, 44.97], [-4.31, -3.02, 44.97], [-9.39, 0.65, 44.97], [-2.99, 6.17, 44.97], [-1.57, 2.56, 44.96], [-2.27, -1.25, 44.97], [-5.41, 2.52, 44.97], [-4.83, 6.16, 44.97], [-3.52, 8.95, 43.62], [-2.45, 3.42, 43.61], [-9.12, 2.48, 42.26], [-5.37, 2.51, 42.26], [-4.06, -1.19, 42.27], [-1.92, 0.64, 42.26], [-2.64, 8.1, 42.26], [-3.33, 4.28, 42.26], [-8.6, -6.7, 42.27], [-3.77, 0.62, 42.27], [-2.45, 3.42, 40.92], [-3.52, 8.96, 40.91], [-3.8, 0.64, 39.56], [-8.57, -6.71, 39.56], [-9.39, 0.65, 39.56], [-2.99, 6.17, 39.56], [-1.57, 2.56, 39.56], [-2.27, -1.25, 39.56], [-5.41, 2.52, 39.57], [-4.83, 6.16, 39.56], [-3.59, 8.96, 38.17], [-2.45, 3.41, 38.21], [-9.11, 2.53, 36.86], [-5.38, 2.52, 36.89], [-4.06, -1.22, 36.84], [-1.94, 0.61, 36.81], [-2.84, 8.03, 36.78], [-3.34, 4.26, 36.87], [-8.61, -6.67, 36.88], [-3.79, 0.6, 36.85], [-2.4, 3.42, 35.53], [-3.56, 9.15, 35.5], [-3.9, 0.59, 34.19], [-8.52, -6.68, 34.14], [-9.32, 0.73, 34.1], [-2.96, 6.2, 34.16], [-1.51, 2.76, 34.07], [-1.99, -0.76, 34.26], [-5.39, 2.55, 34.36], [-4.78, 6.15, 34.37], [-2.68, 3.81, 33.04], [-7.16, 0.21, 50.97], [-8.1, -2.94, 50.34], [-4.26, -2.97, 50.34], [-5.21, 4.39, 50.39], [-7.34, 2.55, 50.38], [-6.05, -1.23, 50.47], [-6.77, -4.88, 50.33], [-1.26, 6.28, 50.21], [-9.16, 2.5, 50.21], [-7.91, 5.38, 49.06], [-2.29, 3.18, 48.79], [-4.89, 6.17, 47.67], [-9.7, -1.14, 47.66], [-8.36, -4.84, 47.69], [-6.21, -3.01, 47.68], [-6.94, 4.5, 47.75], [-7.53, 0.62, 47.65], [-4.36, -2.98, 47.65], [-8.06, -3.01, 47.67], [-2.47, 3.46, 46.27], [-7.79, 5.3, 46.35], [-8.06, -3.05, 44.97], [-8.57, -6.71, 44.97], [-5.13, 4.34, 44.97], [-7.25, 2.48, 44.97], [-5.83, -1.13, 44.96], [-6.53, -4.94, 44.97], [-9.67, -1.17, 44.97], [-9.09, 2.47, 44.97], [-7.78, 5.27, 43.62], [-6.71, -0.27, 43.61], [-4.86, 6.17, 42.26], [-9.63, -1.18, 42.26], [-8.32, -4.88, 42.27], [-6.18, -3.05, 42.26], [-6.9, 4.41, 42.26], [-7.59, 0.59, 42.26], [-4.34, -3.01, 42.27], [-8.03, -3.06, 42.27], [-6.71, -0.27, 40.92], [-7.78, 5.27, 40.91], [-8.06, -3.05, 39.56], [-4.31, -3.02, 39.56], [-5.13, 4.34, 39.56], [-7.25, 2.48, 39.56], [-5.83, -1.13, 39.56], [-6.53, -4.94, 39.56], [-9.67, -1.17, 39.57], [-9.09, 2.47, 39.56], [-7.81, 5.24, 38.21], [-6.74, -0.24, 38.26], [-4.83, 6.19, 36.89], [-9.67, -1.11, 36.91], [-8.38, -4.85, 36.88], [-6.23, -3.01, 36.91], [-7.05, 4.3, 36.84], [-7.59, 0.59, 36.89], [-4.38, -3.04, 36.89], [-8.08, -3.02, 36.93], [-6.63, -0.41, 35.68], [-7.86, 5.31, 35.53], [-8.08, -2.96, 34.31], [-4.45, -3.28, 34.25], [-5.04, 4.34, 34.16], [-7.21, 2.51, 34.15], [-5.92, -1.21, 34.17], [-6.48, -4.72, 34.26], [-9.66, -1.05, 34.34], [-9.03, 2.52, 34.31], [-7.02, 0.12, 33.33]], "largest_force_eV_per_A": 0.033}, "notes_on_the_results": {"warnings": ["Spin–orbit coupling may close or invert GeSb₂Te₄'s gap, so its edges may be out by a few tenths of an eV.", "SrCu₂O₂'s bare levels, and so the dipole, are those of its partly filled plane, and may be far from a real surface's. So may the line-up, where the crystals hardly bond.", "The comparison with measurements had no search of the whole zone, and took every spin–orbit shift from r²SCAN, so it doesn't test how the edges of GeSb₂Te₄ are found here."]}, "run_times": ["structure search with the learned potential PET-MAD and D3 (238 atoms): 517 s on 16 vCPUs (AMD EPYC).", "r²SCAN+rVV10 potentials and edges of a bulk crystal in our DFT code, 2 runs (7 to 10 atoms): 8 to 18 s each on 16 vCPUs (Intel Xeon).", "HSE06 band edges of a bulk crystal in our DFT code, 2 runs (7 to 10 atoms): 11 to 31 s each on 16 vCPUs (AMD EPYC).", "r²SCAN+rVV10 relaxation of a slab in our DFT code, 3 runs (98 to 238 atoms): 43 to 2,512 s each on 16 vCPUs (AMD EPYC, Intel Xeon).", "r²SCAN+rVV10 single point of a slab in our DFT code, 3 runs (98 to 238 atoms): 33 to 979 s each on 16 vCPUs (AMD EPYC, Intel Xeon).", "HSE06 band edges of GeSb₂Te₄, at listed points and over the zone, in our DFT code (7 atoms): 35 s on 16 vCPUs (Intel Xeon).", "HSE06 band edges of GeSb₂Te₄ over the zone, without and with spin–orbit coupling, each started from r²SCAN, in our DFT code (7 atoms): 131 s on 16 vCPUs (Intel Xeon).", "HSE06 band edges of SrCu₂O₂, at listed points and over the zone, in our DFT code (10 atoms): 11 s on 16 vCPUs (AMD EPYC)."]}